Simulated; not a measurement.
{"formula": "Fr5AuO2Te", "space_group": "P4/mmm", "property": "effective masses", "method": {"name": "r²SCAN+rVV10 without spin–orbit coupling or phonons, as the bare bands' conductivity masses, averaged over each edge's carriers at 300 K", "program": "The DFT code and BoltzTraP2 26.3.1"}, "notes": ["A carrier's mass is the harmonic mean over directions.", "The distance to the next band is the least at one k-point, among the states within 0.1 eV of the edge.", "Spin–orbit coupling on its heavy atoms can change the masses markedly.", "The remaining notes are on the crystal's structure and ground state.", "Nearly all the compounds of Fr from which the hull is built are copies of like elements' compounds, so a missing competing phase is likelier than usual.", "Without spin–orbit coupling, a narrow gap in r²SCAN+rVV10 of a compound of Sb, Te, Hg or Tl can be too wide as well as too narrow."], "caution": "Some of these results are doubtful; see the notes after them.", "values": {"electron_mass_mₑ": 0.5, "electron_masses_by_direction_mₑ": {"in the ab plane": 0.61, "along c": 0.36}, "electron_density_of_states_mass_mₑ": 0.48, "effective_density_of_conduction_states_at_300_K_per_cm3": 8.4e+18, "conduction_bottom_at": "Γ", "distance_to_the_next_conduction_band_eV": 1.21, "hole_mass_mₑ": 2.1, "hole_masses_by_direction_mₑ": {"in the ab plane": 1.4, "along c": 24}, "hole_density_of_states_mass_mₑ": 7.9, "effective_density_of_valence_states_at_300_K_per_cm3": 5.5e+20, "valence_top_at": "Z", "distance_to_the_next_valence_band_eV": 0.0}, "structure": {"cell": {"a": 6.053, "c": 9.849}, "sites": [["Fr", "1a", 0, 0, 0], ["Fr", "4i", 0, 0.5, 0.2722], ["Au", "1b", 0, 0, 0.5], ["O", "2g", 0, 0, 0.2966], ["Te", "1c", 0.5, 0.5, 0]], "relaxed_in": "r²SCAN+rVV10", "starting_structure": "a guess, made by putting other elements into another crystal's structure, with its cell estimated from like compounds, by learned potentials and a fit to DFT's volumes"}, "ground_state": {"method": "r²SCAN+rVV10", "program": "dft", "energy_above_hull_meV_per_atom": 0, "magnetic_order": "none"}, "notes_on_the_results": {"notes": ["Two bands meet at the valence top, to within 5 meV.", "The gap of these bands, 0.85 eV, is well under HSE06's with spin–orbit coupling, 1.75, so their edges may be other states than the real ones, or have other shapes."], "on_the_method": {"known_error": "These bands' gap is far from HSE06's, which our tests don't cover, and a light band's mass can then be off by a factor of two or more."}}, "run_times": {"this_property": ["r²SCAN+rVV10 single point with band energies, 3 runs (9 atoms, 64 k-points): from 38 s (bands at 1 k-point) to 75 s (bands at 39 k-points) on 4 vCPUs (Intel Xeon), summing to 3.0 min.", "r²SCAN+rVV10 single point with band energies, 4 runs (9 atoms, 64 k-points): from 18 s (bands at 249 k-points) to 33 s (bands at 112 k-points) on 16 vCPUs, summing to 97 s.", "BoltzTraP2, band interpolation and Boltzmann transport (9 atoms, 3 bands, 392 irreducible k-points): 7 s on 4 vCPUs (Intel Xeon).", "Together these used 38 vCPU-minutes."]}}